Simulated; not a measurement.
{"material": "P-3m1 HfS₂(0001) on R-3m MgCN₂(01-12)", "family": "junctions of semiconductors and insulators", "design": {"substrate": "MgCN2", "film": "HfS2", "fit": 1}, "method": "One abrupt interface between two stoichiometric slabs in vacuum, at 0 K, with the film strained to the substrate. Indices are on the axes of each space group's standard setting. Each crystal was relaxed beforehand in r²SCAN+rVV10 in VASP. The learned potential PET-MAD ranked its faces and endings, and with D3 chose the arrangement, and but for magnetic metals and some other magnets set the film's thinning and inner displacements and each slab's far face, which DFT holds as they are. r²SCAN+rVV10 in our DFT code (PAW, 480 eV, dipole correction) relaxed up to 6 Å on each side of the interface, and the same atoms of each slab alone, for up to three pairs of endings. The values are those of the pair with the highest work of separation less the cost of its two cuts, which is the potential's less what the bare slabs gain in DFT. Band edges are those of the unstrained bulk crystals in HSE06, plus any spin–orbit shift from r²SCAN in VASP, lined up by the atoms' potentials in each slab's middle, and followed to the interface along any field there.", "check_against_measurements": {"summary": "The valence offsets were compared with published measurements on 103 pairs, whatever face was measured, and the conduction offsets on 40, many of them derived from measured gaps. They were 0.91 and 0.93 eV off (root mean square). Half of the valence offsets were within 0.38 eV, but 19 missed by over 1 eV, and the worst by 3.9 eV. Sorted afterwards, those with a face that is said to be made neutral by a partly filled plane, or with a warning of a field, did no better than predicting no change, and those with a gap of over 6 eV were about 1.2 eV off. The work and the dipole are unchecked. About a fifth of the library was added after this comparison: most of its magnets, ordered alloys and semimetals, every crystal of over 24 atoms, and those with Pr, Nd or a noble gas.", "properties": {"valence offset": {"bar": "missed, with a mean error in a change of 0.92 eV, against a bar of 0.35 and 1.76 for predicting no change", "least_change_taken_as_resolved": "0.95 eV"}, "conduction offset": {"bar": "missed, with a mean error in a change of 0.70 eV, against a bar of 0.35 and 1.42 for predicting no change", "least_change_taken_as_resolved": "0.95 eV"}}}, "known_limit": "Our DFT code often warns that a k-mesh, which is shifted off Γ, lacks the crystal's symmetry. For 107 bulk crystals with that warning, the HSE06 gaps were within 0.1 eV of VASP's. Its effect on the slabs is untested.", "warnings": ["Nothing tests how far the two crystals would react in time, or whether this interface could be grown. Other faces, endings or oxygen contents can give very different values."], "substrate": {"formula": "MgCN2", "space_group": "R-3m", "lattice_lengths_A": [3.243, 3.243, 14.116], "face": "(01-12)", "cells_in_the_ending": 1, "outer_planes_before_relaxing": "N, MgC at 0.5 Å, N at 0.9 Å, N at 2.6 Å", "on_the_relaxed_bare_face": "each element's outermost atom lies at a depth of 0.0 Å for N, 0.3 Å for C and 0.5 Å for Mg", "hse06_gap_eV": 5.03, "r2scan_rvv10_gap_without_spin_orbit_coupling_eV": 4.21, "spin_orbit_coupling_included": false, "bare_ionisation_energy_eV": 6.16, "bare_electron_affinity_eV": 1.13}, "film": {"formula": "HfS2", "space_group": "P-3m1", "lattice_lengths_A": [3.63, 3.63, 5.885], "face": "(0001)", "cells_in_the_ending": 1, "outer_planes_before_relaxing": "S, Hf at 1.4 Å, S at 2.9 Å", "on_the_relaxed_bare_face": "each element's outermost atom lies at a depth of 0.0 Å for S and 1.4 Å for Hf", "note": "The lattice lengths are the unstrained crystal's, and the bare levels the strained film's.", "hse06_gap_eV": 1.85, "r2scan_rvv10_gap_without_spin_orbit_coupling_eV": 1.33, "spin_orbit_coupling_included": true, "bare_ionisation_energy_eV": 6.96, "bare_electron_affinity_eV": 5.12}, "fit": "8 cells of HfS₂(0001) on 6 of MgCN₂(01-12), with [1-100] along [2-1-10], in 98.5 Å² and 264 atoms; the film is strained by +4.6% and +3.2% in the plane and −2.5% along its normal", "values": {"valence_offset_eV": -0.99, "conduction_offset_eV": -4.17, "work_of_separation_J_per_m2": 0.32, "shortest_distance_across_A": 3.06, "interface_dipole_eV": -0.18, "alignment": "staggered (type II), with the lower conduction edge in HfS₂ and the higher valence edge in MgCN₂"}, "standard_errors": {}, "definitions": {"valence_offset_eV": "The film's valence edge less the substrate's.", "conduction_offset_eV": "The film's conduction edge less the substrate's.", "work_of_separation_J_per_m2": "The energy to part the interface into two relaxed slabs, with the film still strained.", "shortest_distance_across_A": "The shortest distance between an atom of the substrate and one of the film.", "interface_dipole_eV": "How far joining raises the film's levels against the substrate's, from where a common vacuum level puts them."}, "search": ["the learned potential PET-MAD, with D3's dispersion, relaxed 32 placings, and has a work of separation of 0.38 J/m² for this one", "MgCN₂ ends, before relaxing and in one cell of its face, in N, MgC at 0.5 Å, N at 0.9 Å, N at 2.6 Å", "HfS₂ ends, before relaxing and in one cell of its face, in S, Hf at 1.4 Å, S at 2.9 Å"], "other_endings": [], "bonding": "shortest distance across 3.06 Å (S–Mg, the film's atom first); contacts within 1.17 times their covalent radii and 0.7 Å of both atoms' shortest: none", "structure": {"cell_A": [[6.486, 0.0, 0.0], [0.0, 15.193, 0.0], [0.0, 0.0, 53.76]], "symbols": "N Mg C N N Mg C N N Mg C N N Mg C N N Mg C N N Mg C N N Mg C N N Mg C N N Mg C N N Mg C N N Mg C N N Mg C N N Mg C N N Mg C N N Mg C N N Mg C N N Mg C N N Mg C N N Mg C N N Mg C N N Mg C N N Mg C N N Mg C N N Mg C N N Mg C N N Mg C N N Mg C N N Mg C N N Mg C N N Mg C N N Mg C N N Mg C N N Mg C N N Mg C N N Mg C N N Mg C N N Mg C N N Mg C N N Mg C N N Mg C N N Mg C N N Mg C N S Hf S S Hf S S Hf S S Hf S S Hf S S Hf S S Hf S S Hf S S Hf S S Hf S S Hf S S Hf S S Hf S S Hf S S Hf S S Hf S S Hf S S Hf S S Hf S S Hf S S Hf S S Hf S S Hf S S Hf S S Hf S S Hf S S Hf S S Hf S S Hf S S Hf S S Hf S S Hf S", "substrate_atoms": 168, "positions_from_the_learned_potential_A": [[1.62, 2.48, 7.4], [3.24, 3.78, 7.84], [1.62, 1.31, 7.73], [1.62, 0.13, 8.09], [3.24, 3.56, 9.97], [1.62, 4.95, 10.33], [6.48, 2.41, 10.39], [6.49, 1.26, 10.8], [1.62, 4.58, 12.52], [0.0, 0.91, 12.97], [1.62, 3.44, 12.97], [1.62, 2.3, 13.42], [3.24, 0.56, 15.13], [1.62, 1.95, 15.58], [3.24, 4.48, 15.58], [0.0, 3.34, 16.03], [1.62, 1.59, 17.74], [0.0, 2.99, 18.19], [1.62, 0.46, 18.19], [1.62, 4.38, 18.64], [3.24, 2.64, 20.35], [1.62, 4.02, 20.83], [0.0, 1.48, 20.78], [6.49, 0.34, 21.19], [1.63, 3.77, 23.04], [0.0, 0.08, 23.37], [1.62, 2.58, 23.38], [1.62, 1.41, 23.68], [1.62, 7.54, 7.4], [3.24, 8.85, 7.84], [1.62, 6.38, 7.73], [1.62, 5.2, 8.09], [3.24, 8.62, 9.97], [1.62, 10.01, 10.33], [6.48, 7.47, 10.39], [6.49, 6.33, 10.8], [1.62, 9.65, 12.52], [0.0, 5.98, 12.97], [1.62, 8.51, 12.97], [1.62, 7.37, 13.42], [3.24, 5.62, 15.13], [1.62, 7.01, 15.58], [3.24, 9.55, 15.58], [0.0, 8.41, 16.03], [1.62, 6.66, 17.74], [0.0, 8.05, 18.19], [1.62, 5.52, 18.19], [1.62, 9.45, 18.64], [3.24, 7.7, 20.36], [1.62, 9.09, 20.83], [0.0, 6.55, 20.77], [0.0, 5.4, 21.17], [1.61, 8.83, 23.04], [0.0, 5.14, 23.32], [1.61, 7.64, 23.37], [1.61, 6.47, 23.67], [1.62, 12.61, 7.4], [3.24, 13.91, 7.84], [1.62, 11.44, 7.73], [1.62, 10.26, 8.09], [3.24, 13.68, 9.97], [1.62, 15.07, 10.33], [6.48, 12.54, 10.39], [6.49, 11.39, 10.8], [1.62, 14.71, 12.52], [0.0, 11.04, 12.97], [1.62, 13.57, 12.97], [1.62, 12.43, 13.42], [3.24, 10.68, 15.13], [1.62, 12.08, 15.58], [3.24, 14.61, 15.58], [0.0, 13.47, 16.03], [1.62, 11.72, 17.74], [0.0, 13.12, 18.19], [1.62, 10.58, 18.19], [1.62, 14.51, 18.64], [3.24, 12.76, 20.36], [1.62, 14.15, 20.83], [0.0, 11.62, 20.76], [0.0, 10.47, 21.17], [1.63, 13.89, 23.04], [0.0, 10.24, 23.32], [1.64, 12.71, 23.38], [1.64, 11.54, 23.68], [4.86, 2.48, 7.4], [6.48, 3.78, 7.84], [4.86, 1.31, 7.73], [4.86, 0.13, 8.09], [6.48, 3.56, 9.97], [4.86, 4.95, 10.33], [3.24, 2.41, 10.39], [3.24, 1.26, 10.8], [4.86, 4.58, 12.52], [3.24, 0.91, 12.97], [4.86, 3.44, 12.97], [4.86, 2.3, 13.42], [6.49, 0.56, 15.13], [4.86, 1.95, 15.58], [6.49, 4.48, 15.58], [3.24, 3.34, 16.03], [4.86, 1.59, 17.74], [3.24, 2.99, 18.19], [4.86, 0.46, 18.19], [4.86, 4.38, 18.64], [0.0, 2.63, 20.36], [4.86, 4.02, 20.83], [3.24, 1.49, 20.76], [3.24, 0.34, 21.16], [4.86, 3.77, 23.04], [3.24, 0.1, 23.3], [4.87, 2.58, 23.38], [4.87, 1.41, 23.68], [4.86, 7.54, 7.4], [6.48, 8.85, 7.84], [4.86, 6.38, 7.73], [4.86, 5.2, 8.09], [6.48, 8.62, 9.97], [4.86, 10.01, 10.33], [3.24, 7.47, 10.39], [3.24, 6.33, 10.8], [4.86, 9.65, 12.52], [3.24, 5.98, 12.97], [4.86, 8.51, 12.97], [4.86, 7.37, 13.42], [6.49, 5.62, 15.13], [4.86, 7.01, 15.58], [6.49, 9.55, 15.58], [3.24, 8.41, 16.03], [4.86, 6.66, 17.74], [3.24, 8.05, 18.19], [4.86, 5.52, 18.19], [4.86, 9.45, 18.64], [0.0, 7.7, 20.36], [4.86, 9.08, 20.83], [3.24, 6.55, 20.77], [3.24, 5.41, 21.18], [4.88, 8.83, 23.04], [3.25, 5.17, 23.35], [4.88, 7.64, 23.38], [4.88, 6.47, 23.68], [4.86, 12.61, 7.4], [6.48, 13.91, 7.84], [4.86, 11.44, 7.73], [4.86, 10.26, 8.09], [6.48, 13.68, 9.97], [4.86, 15.07, 10.33], [3.24, 12.54, 10.39], [3.24, 11.39, 10.8], [4.86, 14.71, 12.52], [3.24, 11.04, 12.97], [4.86, 13.57, 12.97], [4.86, 12.43, 13.42], [6.49, 10.68, 15.13], [4.86, 12.08, 15.58], [6.49, 14.61, 15.58], [3.24, 13.47, 16.03], [4.86, 11.72, 17.74], [3.24, 13.12, 18.19], [4.86, 10.58, 18.19], [4.86, 14.51, 18.64], [0.0, 12.77, 20.35], [4.87, 14.15, 20.82], [3.24, 11.61, 20.78], [3.24, 10.47, 21.19], [4.86, 13.89, 23.04], [3.24, 10.2, 23.36], [4.85, 12.71, 23.37], [4.85, 11.54, 23.68], [5.36, 5.52, 46.36], [4.29, 3.62, 44.99], [6.45, 3.62, 43.63], [5.38, 5.52, 40.62], [4.31, 3.63, 39.25], [6.48, 3.62, 37.88], [5.38, 5.52, 34.88], [4.31, 3.63, 33.51], [6.48, 3.62, 32.14], [5.4, 5.53, 29.12], [4.33, 3.61, 27.79], [0.0, 3.64, 26.37], [5.36, 9.32, 46.36], [4.29, 7.41, 44.99], [6.45, 7.42, 43.63], [5.38, 9.32, 40.62], [4.31, 7.42, 39.25], [6.48, 7.42, 37.88], [5.38, 9.32, 34.88], [4.31, 7.42, 33.51], [6.48, 7.42, 32.14], [5.38, 9.32, 29.12], [4.34, 7.42, 27.74], [0.02, 7.43, 26.4], [2.12, 7.42, 46.36], [1.04, 5.51, 44.99], [3.21, 5.52, 43.63], [2.14, 7.42, 40.62], [1.07, 5.52, 39.25], [3.23, 5.52, 37.88], [2.14, 7.42, 34.88], [1.07, 5.52, 33.51], [3.23, 5.52, 32.14], [2.19, 7.42, 29.12], [1.08, 5.53, 27.78], [3.25, 5.49, 26.39], [5.36, 13.12, 46.36], [4.29, 11.21, 44.99], [6.45, 11.22, 43.63], [5.38, 13.12, 40.62], [4.31, 11.22, 39.25], [6.48, 11.22, 37.88], [5.38, 13.12, 34.88], [4.31, 11.22, 33.51], [6.48, 11.22, 32.14], [5.41, 13.11, 29.12], [4.33, 11.23, 27.76], [0.02, 11.2, 26.41], [2.12, 11.22, 46.36], [1.04, 9.31, 44.99], [3.21, 9.32, 43.63], [2.14, 11.22, 40.62], [1.07, 9.32, 39.25], [3.23, 9.32, 37.88], [2.14, 11.22, 34.88], [1.07, 9.32, 33.51], [3.23, 9.32, 32.14], [2.18, 11.22, 29.13], [1.08, 9.32, 27.79], [3.24, 9.33, 26.35], [5.36, 1.72, 46.36], [4.29, 15.01, 44.99], [6.45, 15.02, 43.63], [5.38, 1.73, 40.62], [4.31, 15.02, 39.25], [6.48, 15.02, 37.88], [5.38, 1.73, 34.88], [4.31, 15.02, 33.51], [6.48, 15.02, 32.14], [5.43, 1.72, 29.13], [4.32, 15.02, 27.79], [0.0, 15.0, 26.36], [2.12, 15.02, 46.36], [1.04, 13.11, 44.99], [3.21, 13.12, 43.63], [2.14, 15.02, 40.62], [1.07, 13.12, 39.25], [3.23, 13.12, 37.88], [2.14, 15.02, 34.88], [1.07, 13.12, 33.51], [3.23, 13.12, 32.14], [2.15, 15.02, 29.12], [1.1, 13.11, 27.76], [3.25, 13.13, 26.38], [2.12, 3.62, 46.36], [1.04, 1.72, 44.99], [3.21, 1.72, 43.63], [2.14, 3.63, 40.62], [1.07, 1.73, 39.25], [3.23, 1.72, 37.88], [2.14, 3.63, 34.88], [1.07, 1.73, 33.51], [3.23, 1.72, 32.14], [2.15, 3.62, 29.13], [1.1, 1.73, 27.74], [3.27, 1.73, 26.42]], "relaxed_positions_A": [[1.62, 2.48, 7.4], [3.24, 3.78, 7.84], [1.62, 1.31, 7.73], [1.62, 0.13, 8.09], [3.24, 3.56, 9.97], [1.62, 4.95, 10.33], [6.48, 2.41, 10.39], [6.49, 1.26, 10.8], [1.62, 4.58, 12.52], [0.0, 0.91, 12.97], [1.62, 3.44, 12.97], [1.62, 2.3, 13.42], [3.24, 0.56, 15.13], [1.62, 1.95, 15.58], [3.24, 4.48, 15.58], [0.0, 3.34, 16.03], [1.62, 1.59, 17.74], [0.0, 2.99, 18.19], [1.62, 0.46, 18.19], [1.62, 4.38, 18.64], [3.24, 2.65, 20.37], [1.62, 4.03, 20.82], [-0.0, 1.5, 20.78], [6.48, 0.35, 21.2], [1.63, 3.78, 23.06], [-0.0, 0.11, 23.35], [1.62, 2.6, 23.41], [1.62, 1.43, 23.73], [1.62, 7.54, 7.4], [3.24, 8.85, 7.84], [1.62, 6.38, 7.73], [1.62, 5.2, 8.09], [3.24, 8.62, 9.97], [1.62, 10.01, 10.33], [6.48, 7.47, 10.39], [6.49, 6.33, 10.8], [1.62, 9.65, 12.52], [0.0, 5.98, 12.97], [1.62, 8.51, 12.97], [1.62, 7.37, 13.42], [3.24, 5.62, 15.13], [1.62, 7.01, 15.58], [3.24, 9.55, 15.58], [0.0, 8.41, 16.03], [1.62, 6.66, 17.74], [0.0, 8.05, 18.19], [1.62, 5.52, 18.19], [1.62, 9.45, 18.64], [3.24, 7.72, 20.37], [1.62, 9.09, 20.82], [-0.0, 6.56, 20.77], [-0.0, 5.41, 21.18], [1.61, 8.85, 23.06], [-0.0, 5.18, 23.31], [1.61, 7.66, 23.4], [1.61, 6.49, 23.72], [1.62, 12.61, 7.4], [3.24, 13.91, 7.84], [1.62, 11.44, 7.73], [1.62, 10.26, 8.09], [3.24, 13.68, 9.97], [1.62, 15.07, 10.33], [6.48, 12.54, 10.39], [6.49, 11.39, 10.8], [1.62, 14.71, 12.52], [0.0, 11.04, 12.97], [1.62, 13.57, 12.97], [1.62, 12.43, 13.42], [3.24, 10.68, 15.13], [1.62, 12.08, 15.58], [3.24, 14.61, 15.58], [0.0, 13.47, 16.03], [1.62, 11.72, 17.74], [0.0, 13.12, 18.19], [1.62, 10.58, 18.19], [1.62, 14.51, 18.64], [3.24, 12.78, 20.37], [1.62, 14.16, 20.82], [-0.0, 11.63, 20.77], [-0.0, 10.48, 21.18], [1.62, 13.92, 23.06], [-0.0, 10.26, 23.3], [1.63, 12.73, 23.41], [1.63, 11.56, 23.72], [4.86, 2.48, 7.4], [6.48, 3.78, 7.84], [4.86, 1.31, 7.73], [4.86, 0.13, 8.09], [6.48, 3.56, 9.97], [4.86, 4.95, 10.33], [3.24, 2.41, 10.39], [3.24, 1.26, 10.8], [4.86, 4.58, 12.52], [3.24, 0.91, 12.97], [4.86, 3.44, 12.97], [4.86, 2.3, 13.42], [6.49, 0.56, 15.13], [4.86, 1.95, 15.58], [6.49, 4.48, 15.58], [3.24, 3.34, 16.03], [4.86, 1.59, 17.74], [3.24, 2.99, 18.19], [4.86, 0.46, 18.19], [4.86, 4.38, 18.64], [-0.0, 2.65, 20.37], [4.86, 4.03, 20.82], [3.24, 1.5, 20.77], [3.24, 0.35, 21.17], [4.86, 3.79, 23.06], [3.24, 0.13, 23.3], [4.86, 2.6, 23.41], [4.87, 1.43, 23.72], [4.86, 7.54, 7.4], [6.48, 8.85, 7.84], [4.86, 6.38, 7.73], [4.86, 5.2, 8.09], [6.48, 8.62, 9.97], [4.86, 10.01, 10.33], [3.24, 7.47, 10.39], [3.24, 6.33, 10.8], [4.86, 9.65, 12.52], [3.24, 5.98, 12.97], [4.86, 8.51, 12.97], [4.86, 7.37, 13.42], [6.49, 5.62, 15.13], [4.86, 7.01, 15.58], [6.49, 9.55, 15.58], [3.24, 8.41, 16.03], [4.86, 6.66, 17.74], [3.24, 8.05, 18.19], [4.86, 5.52, 18.19], [4.86, 9.45, 18.64], [-0.0, 7.71, 20.37], [4.86, 9.09, 20.82], [3.24, 6.56, 20.78], [3.24, 5.41, 21.19], [4.87, 8.85, 23.06], [3.24, 5.19, 23.33], [4.87, 7.66, 23.41], [4.87, 6.5, 23.73], [4.86, 12.61, 7.4], [6.48, 13.91, 7.84], [4.86, 11.44, 7.73], [4.86, 10.26, 8.09], [6.48, 13.68, 9.97], [4.86, 15.07, 10.33], [3.24, 12.54, 10.39], [3.24, 11.39, 10.8], [4.86, 14.71, 12.52], [3.24, 11.04, 12.97], [4.86, 13.57, 12.97], [4.86, 12.43, 13.42], [6.49, 10.68, 15.13], [4.86, 12.08, 15.58], [6.49, 14.61, 15.58], [3.24, 13.47, 16.03], [4.86, 11.72, 17.74], [3.24, 13.12, 18.19], [4.86, 10.58, 18.19], [4.86, 14.51, 18.64], [-0.0, 12.78, 20.37], [4.86, 14.16, 20.82], [3.24, 11.62, 20.78], [3.24, 10.47, 21.19], [4.86, 13.91, 23.06], [3.24, 10.24, 23.33], [4.85, 12.73, 23.41], [4.85, 11.56, 23.73], [5.37, 5.52, 46.4], [4.29, 3.61, 45.03], [6.46, 3.62, 43.67], [5.39, 5.52, 40.66], [4.31, 3.62, 39.29], [6.48, 3.62, 37.92], [5.39, 5.52, 34.92], [4.31, 3.62, 33.55], [6.48, 3.62, 32.18], [5.41, 5.53, 29.16], [4.33, 3.61, 27.82], [0.01, 3.64, 26.39], [5.37, 9.32, 46.4], [4.29, 7.41, 45.03], [6.46, 7.42, 43.67], [5.39, 9.32, 40.66], [4.31, 7.42, 39.29], [6.48, 7.42, 37.92], [5.39, 9.32, 34.92], [4.31, 7.42, 33.55], [6.48, 7.42, 32.18], [5.39, 9.32, 29.15], [4.35, 7.42, 27.76], [0.03, 7.43, 26.44], [2.12, 7.42, 46.4], [1.05, 5.51, 45.03], [3.21, 5.52, 43.67], [2.14, 7.42, 40.66], [1.07, 5.52, 39.29], [3.23, 5.52, 37.92], [2.14, 7.42, 34.92], [1.07, 5.52, 33.55], [3.23, 5.52, 32.18], [2.19, 7.42, 29.16], [1.09, 5.53, 27.8], [3.26, 5.49, 26.42], [5.37, 13.11, 46.4], [4.29, 11.21, 45.03], [6.46, 11.21, 43.67], [5.39, 13.12, 40.66], [4.31, 11.22, 39.29], [6.48, 11.22, 37.92], [5.39, 13.12, 34.92], [4.31, 11.22, 33.55], [6.48, 11.22, 32.18], [5.41, 13.11, 29.16], [4.34, 11.23, 27.76], [0.03, 11.2, 26.45], [2.12, 11.22, 46.4], [1.05, 9.31, 45.03], [3.21, 9.32, 43.67], [2.14, 11.22, 40.66], [1.07, 9.32, 39.29], [3.23, 9.32, 37.92], [2.14, 11.22, 34.92], [1.07, 9.32, 33.55], [3.23, 9.32, 32.18], [2.19, 11.22, 29.17], [1.08, 9.32, 27.81], [3.25, 9.32, 26.38], [5.37, 1.72, 46.4], [4.29, 15.01, 45.03], [6.46, 15.01, 43.67], [5.39, 1.72, 40.66], [4.31, 15.02, 39.29], [6.48, 15.02, 37.92], [5.39, 1.72, 34.92], [4.31, 15.02, 33.55], [6.48, 15.02, 32.18], [5.44, 1.72, 29.16], [4.33, 15.02, 27.82], [0.01, 15.0, 26.39], [2.12, 15.01, 46.4], [1.05, 13.11, 45.03], [3.21, 13.11, 43.67], [2.14, 15.02, 40.66], [1.07, 13.12, 39.29], [3.23, 13.12, 37.92], [2.14, 15.02, 34.92], [1.07, 13.12, 33.55], [3.23, 13.12, 32.18], [2.15, 15.02, 29.16], [1.1, 13.11, 27.8], [3.26, 13.14, 26.41], [2.12, 3.62, 46.4], [1.05, 1.71, 45.03], [3.21, 1.72, 43.67], [2.14, 3.62, 40.66], [1.07, 1.72, 39.29], [3.23, 1.72, 37.92], [2.14, 3.62, 34.92], [1.07, 1.72, 33.55], [3.23, 1.72, 32.18], [2.15, 3.62, 29.16], [1.1, 1.73, 27.74], [3.28, 1.72, 26.45]], "largest_force_eV_per_A": 0.044}, "notes_on_the_results": {"warnings": ["In the slab of HfS₂, the elements' potentials have shifted from the bulk's by amounts that differ by 0.37 eV, and their mean places its edges."]}, "run_times": ["structure search with the learned potential PET-MAD and D3 (264 atoms): 855 s on 16 vCPUs (AMD EPYC).", "r²SCAN+rVV10 potentials and edges of a bulk crystal in our DFT code, 2 runs (3 to 4 atoms): 4 to 5 s each on 16 vCPUs (AMD EPYC).", "HSE06 band edges of a bulk crystal in our DFT code, 2 runs (3 to 4 atoms): 6 to 8 s each on 16 vCPUs (AMD EPYC).", "r²SCAN+rVV10 relaxation of a slab in our DFT code, 3 runs (96 to 264 atoms): 83 to 1,567 s each on 16 vCPUs (AMD EPYC, Intel Xeon).", "r²SCAN+rVV10 single point of a slab in our DFT code, 3 runs (96 to 264 atoms): 46 to 452 s each on 16 vCPUs (Intel Xeon)."]}